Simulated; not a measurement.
{"material": "R-3m Bi₂Te₂Se(0001) on Fdd2 Sr₃P₄(010)", "family": "junctions of semiconductors and insulators", "design": {"substrate": "Sr3P4", "film": "Bi2Te2Se", "fit": 1}, "method": "One abrupt interface between two stoichiometric slabs in vacuum, at 0 K, with the film strained to the substrate. Indices are on the axes of each space group's standard setting. Each crystal was relaxed beforehand in r²SCAN+rVV10 in VASP. The learned potential PET-MAD ranked its faces and endings, and with D3 chose the arrangement, and but for magnetic metals and some other magnets set the film's thinning and inner displacements and each slab's far face, which DFT holds as they are. r²SCAN+rVV10 in our DFT code (PAW, 480 eV, dipole correction) relaxed up to 6 Å on each side of the interface, and the same atoms of each slab alone, for up to three pairs of endings. The values are those of the pair with the highest work of separation less the cost of its two cuts, which is the potential's less what the bare slabs gain in DFT. Band edges are those of the unstrained bulk crystals in HSE06, plus any spin–orbit shift, lined up by the atoms' potentials in each slab's middle, and followed to the interface along any field there. The spin–orbit shifts of Bi₂Te₂Se are HSE06's own, on that build. They're how far the whole zone's edges move, against the mean potential, when the coupling is turned on. The spin–orbit shifts of Sr₃P₄ are from r²SCAN in VASP.", "check_against_measurements": {"summary": "The valence offsets were compared with published measurements on 103 pairs, whatever face was measured, and the conduction offsets on 40, many of them derived from measured gaps. They were 0.91 and 0.93 eV off (root mean square). Half of the valence offsets were within 0.38 eV, but 19 missed by over 1 eV, and the worst by 3.9 eV. Sorted afterwards, those with a face that is said to be made neutral by a partly filled plane, or with a warning of a field, did no better than predicting no change, and those with a gap of over 6 eV were about 1.2 eV off. The work and the dipole are unchecked. About a fifth of the library was added after this comparison: most of its magnets, ordered alloys and semimetals, every crystal of over 24 atoms, and those with Pr, Nd or a noble gas.", "properties": {"valence offset": {"bar": "missed, with a mean error in a change of 0.92 eV, against a bar of 0.35 and 1.76 for predicting no change", "least_change_taken_as_resolved": "0.95 eV"}, "conduction offset": {"bar": "missed, with a mean error in a change of 0.70 eV, against a bar of 0.35 and 1.42 for predicting no change", "least_change_taken_as_resolved": "0.95 eV"}}}, "known_limit": "Our DFT code often warns that a k-mesh, which is shifted off Γ, lacks the crystal's symmetry. For 107 bulk crystals with that warning, the HSE06 gaps were within 0.1 eV of VASP's. Its effect on the slabs is untested.", "warnings": ["Nothing tests how far the two crystals would react in time, or whether this interface could be grown. Other faces, endings or oxygen contents can give very different values."], "caution": "Some of these results are doubtful; see the notes after them.", "substrate": {"formula": "Sr3P4", "space_group": "Fdd2", "lattice_lengths_A": [14.271, 17.356, 5.837], "face": "(010)", "cells_in_the_ending": 1, "outer_planes_before_relaxing": "SrP, SrP₂ at 1.4 Å, SrP at 2.8 Å", "on_the_relaxed_bare_face": "each element's outermost atom lies at a depth of 0.0 Å for Sr and 0.0 Å for P", "hse06_gap_eV": 1.5, "r2scan_rvv10_gap_without_spin_orbit_coupling_eV": 1.08, "spin_orbit_coupling_included": true, "bare_ionisation_energy_eV": 3.76, "bare_electron_affinity_eV": 2.26}, "film": {"formula": "Bi2Te2Se", "space_group": "R-3m", "lattice_lengths_A": [4.306, 4.306, 30.945], "face": "(0001)", "cells_in_the_ending": 1, "outer_planes_before_relaxing": "Te, Bi at 1.8 Å", "on_the_relaxed_bare_face": "each element's outermost atom lies at a depth of 0.0 Å for Te, 1.7 Å for Bi and 3.5 Å for Se", "note": "The lattice lengths are the unstrained crystal's, and the bare levels the strained film's.", "hse06_gap_eV": 0.24, "r2scan_rvv10_gap_without_spin_orbit_coupling_eV": 0.54, "spin_orbit_coupling_included": true, "bare_ionisation_energy_eV": 5.46, "bare_electron_affinity_eV": 5.22}, "fit": "5 cells of Bi₂Te₂Se(0001) on 2 of Sr₃P₄(010), with [10-10] along [101], in 83.3 Å² and 159 atoms; the film is strained by +4.9% and −1.1% in the plane and −0.9% along its normal", "values": {"valence_offset_eV": null, "conduction_offset_eV": null, "work_of_separation_J_per_m2": 0.47, "shortest_distance_across_A": 3.16, "interface_dipole_eV": null, "alignment": null}, "standard_errors": {}, "definitions": {"valence_offset_eV": "The film's valence edge less the substrate's.", "conduction_offset_eV": "The film's conduction edge less the substrate's.", "work_of_separation_J_per_m2": "The energy to part the interface into two relaxed slabs, with the film still strained.", "shortest_distance_across_A": "The shortest distance between an atom of the substrate and one of the film.", "interface_dipole_eV": "How far joining raises the film's levels against the substrate's, from where a common vacuum level puts them."}, "search": ["the learned potential PET-MAD, with D3's dispersion, relaxed 32 placings, and has a work of separation of 0.60 J/m² for this one", "Sr₃P₄ ends, before relaxing and in one cell of its face, in SrP, SrP₂ at 1.4 Å, SrP at 2.8 Å", "Bi₂Te₂Se ends, before relaxing and in one cell of its face, in Te, Bi at 1.8 Å"], "other_endings": [], "bonding": "shortest distance across 3.16 Å (Te–P, the film's atom first); contacts within 1.17 times their covalent radii and 0.7 Å of both atoms' shortest: Te–Sr 4.8 per nm² at 3.27–3.56 Å", "structure": {"cell_A": [[2.919, 7.136, 0.0], [-8.756, 7.136, 0.0], [0.0, 0.0, 69.12]], "symbols": "Sr P P Sr P P Sr Sr P P Sr P P Sr Sr P P Sr P P Sr Sr P P Sr P P Sr Sr P P Sr P P Sr Sr P P Sr P P Sr Sr P P Sr P P Sr Sr P P Sr P P Sr Sr P P Sr P P Sr Sr P P Sr P P Sr Sr P P Sr P P Sr Sr P P Sr P P Sr Te Bi Se Bi Te Te Bi Se Bi Te Te Bi Se Bi Te Te Bi Se Bi Te Te Bi Se Bi Te Te Bi Se Bi Te Te Bi Se Bi Te Te Bi Se Bi Te Te Bi Se Bi Te Te Bi Se Bi Te Te Bi Se Bi Te Te Bi Se Bi Te Te Bi Se Bi Te Te Bi Se Bi Te Te Bi Se Bi Te", "substrate_atoms": 84, "positions_from_the_learned_potential_A": [[-0.11, 0.2, 7.36], [-5.95, 8.42, 7.34], [-7.28, 9.61, 8.65], [-4.4, 10.61, 8.84], [1.49, 4.75, 8.55], [-5.9, 12.97, 9.99], [-0.03, 7.07, 10.1], [-7.28, 10.68, 11.58], [-4.42, 9.38, 11.68], [-5.85, 8.29, 13.0], [-2.94, 7.14, 13.02], [-0.01, 5.98, 13.04], [1.4, 4.88, 14.35], [-1.45, 3.6, 14.44], [-5.83, 7.17, 15.94], [-0.06, 1.31, 16.02], [-4.39, 9.55, 17.34], [1.44, 3.57, 17.36], [-1.47, 4.72, 17.38], [-0.06, 5.83, 18.69], [-5.83, 14.24, 18.77], [-4.37, 10.67, 20.28], [-7.35, 9.39, 20.36], [-0.01, 1.15, 21.68], [-5.86, 7.14, 21.7], [-5.85, 13.12, 21.72], [-1.51, 4.88, 23.03], [1.47, 3.6, 23.11], [0.01, 0.03, 24.62], [-5.89, 8.44, 24.7], [-7.31, 9.55, 26.02], [-4.4, 10.7, 26.03], [1.45, 4.72, 26.05], [-5.89, 12.95, 27.37], [0.0, 7.09, 27.45], [-7.29, 10.62, 28.96], [-4.41, 9.4, 29.08], [-5.8, 8.3, 30.48], [-2.92, 7.09, 30.43], [-0.04, 6.0, 30.32], [1.29, 4.86, 31.63], [-1.57, 3.61, 31.8], [-3.03, 7.34, 7.36], [-0.11, 8.42, 7.34], [-1.44, 9.61, 8.65], [-1.49, 3.48, 8.84], [-4.35, 4.75, 8.55], [-2.98, 5.84, 9.99], [-5.87, 7.07, 10.1], [-1.44, 10.68, 11.58], [-1.51, 2.25, 11.68], [-0.01, 8.29, 13.0], [2.9, 7.14, 13.02], [-5.85, 5.98, 13.04], [-4.43, 4.88, 14.35], [-4.37, 10.74, 14.44], [0.01, 7.17, 15.94], [-2.97, 8.44, 16.02], [-1.47, 2.42, 17.34], [-1.48, 10.7, 17.36], [-4.39, 11.85, 17.38], [-5.89, 5.83, 18.69], [-2.91, 7.1, 18.77], [-1.45, 3.54, 20.28], [-1.51, 9.39, 20.36], [-2.93, 8.29, 21.68], [-0.02, 7.14, 21.7], [-2.93, 5.98, 21.72], [-4.43, 12.01, 23.03], [-4.37, 3.6, 23.11], [-2.91, 7.17, 24.62], [-0.06, 8.44, 24.7], [-1.47, 9.55, 26.02], [-1.48, 3.57, 26.03], [-4.39, 4.72, 26.05], [-2.98, 5.82, 27.37], [-5.83, 7.12, 27.49], [-1.47, 10.62, 28.94], [-1.49, 2.23, 29.02], [0.01, 8.27, 30.36], [2.89, 7.08, 30.43], [-5.84, 6.02, 30.38], [-4.48, 4.85, 31.62], [-4.43, 10.86, 31.85], [-0.98, 7.97, 61.78], [0.61, 6.02, 60.07], [-1.89, 5.51, 58.25], [-5.54, 13.55, 56.46], [0.72, 5.9, 54.74], [-1.89, 5.52, 51.61], [-5.55, 13.57, 49.89], [0.68, 5.95, 48.07], [-1.85, 5.46, 46.24], [-0.26, 3.52, 44.52], [0.64, 5.99, 41.4], [-1.85, 5.48, 39.67], [-0.84, 7.85, 37.8], [0.73, 5.92, 36.11], [-1.73, 5.49, 34.42], [-0.4, 3.69, 61.78], [-7.56, 8.87, 60.07], [-1.31, 1.22, 58.25], [-4.96, 9.27, 56.46], [-7.46, 8.76, 54.74], [-1.3, 1.24, 51.61], [-4.97, 9.29, 49.89], [-7.5, 8.8, 48.07], [-1.26, 1.18, 46.24], [-5.51, 13.51, 44.52], [-7.53, 8.85, 41.4], [-1.27, 1.2, 39.67], [-0.31, 3.6, 37.78], [-7.42, 8.62, 36.08], [-1.08, 1.1, 34.22], [-5.07, 9.39, 61.78], [-3.47, 7.45, 60.07], [-5.98, 6.93, 58.25], [-0.87, 7.84, 56.46], [-3.37, 7.33, 54.74], [-5.97, 6.95, 51.61], [-0.88, 7.86, 49.89], [-3.41, 7.37, 48.07], [-5.93, 6.89, 46.24], [-4.34, 4.95, 44.52], [-3.44, 7.42, 41.4], [-5.94, 6.91, 39.67], [-4.94, 9.23, 37.89], [-3.44, 7.35, 36.11], [-5.88, 6.74, 34.32], [-5.65, 13.68, 61.78], [-4.06, 11.73, 60.07], [-6.56, 11.21, 58.25], [-4.37, 4.99, 56.46], [-3.95, 11.61, 54.74], [-6.56, 11.23, 51.61], [-4.38, 5.01, 49.89], [-3.99, 11.66, 48.07], [-6.51, 11.17, 46.24], [-4.93, 9.23, 44.52], [-4.03, 11.7, 41.4], [-6.52, 11.19, 39.67], [-5.49, 13.48, 37.86], [-3.9, 11.55, 36.13], [-6.43, 11.0, 34.49], [-4.49, 5.11, 61.78], [-2.89, 3.17, 60.07], [-2.47, 9.79, 58.25], [-0.29, 3.56, 56.46], [-2.79, 3.05, 54.74], [-2.47, 9.8, 51.61], [-0.3, 3.58, 49.89], [-2.83, 3.09, 48.07], [-2.43, 9.74, 46.24], [-0.84, 7.8, 44.52], [-2.86, 3.14, 41.4], [-2.44, 9.76, 39.67], [-4.3, 4.91, 37.85], [-2.71, 3.06, 36.06], [-2.4, 9.55, 34.29]], "relaxed_positions_A": [[-0.11, 0.2, 7.36], [-5.95, 8.42, 7.34], [-7.28, 9.61, 8.65], [-4.4, 10.61, 8.84], [1.49, 4.75, 8.55], [-5.9, 12.97, 9.99], [-0.03, 7.07, 10.1], [-7.28, 10.68, 11.58], [-4.42, 9.38, 11.68], [-5.85, 8.29, 13.0], [-2.94, 7.14, 13.02], [-0.01, 5.98, 13.04], [1.4, 4.88, 14.35], [-1.45, 3.6, 14.44], [-5.83, 7.17, 15.94], [-0.06, 1.31, 16.02], [-4.39, 9.55, 17.34], [1.44, 3.57, 17.36], [-1.47, 4.72, 17.38], [-0.06, 5.83, 18.69], [-5.83, 14.24, 18.77], [-4.37, 10.67, 20.28], [-7.35, 9.39, 20.36], [-0.01, 1.15, 21.68], [-5.86, 7.14, 21.7], [-5.85, 13.12, 21.72], [-1.51, 4.88, 23.03], [1.47, 3.6, 23.11], [0.01, 0.03, 24.62], [-5.89, 8.44, 24.7], [-7.31, 9.55, 26.02], [-4.4, 10.7, 26.03], [1.45, 4.72, 26.05], [-5.89, 12.96, 27.37], [0.01, 7.1, 27.44], [-7.3, 10.61, 28.93], [-4.44, 9.41, 29.1], [-5.84, 8.28, 30.46], [-2.96, 7.07, 30.33], [-0.06, 5.99, 30.36], [1.3, 4.84, 31.61], [-1.6, 3.59, 31.79], [-3.03, 7.34, 7.36], [-0.11, 8.42, 7.34], [-1.44, 9.61, 8.65], [-1.49, 3.48, 8.84], [-4.35, 4.75, 8.55], [-2.98, 5.84, 9.99], [-5.87, 7.07, 10.1], [-1.44, 10.68, 11.58], [-1.51, 2.25, 11.68], [-0.01, 8.29, 13.0], [2.9, 7.14, 13.02], [-5.85, 5.98, 13.04], [-4.43, 4.88, 14.35], [-4.37, 10.74, 14.44], [0.01, 7.17, 15.94], [-2.97, 8.44, 16.02], [-1.47, 2.42, 17.34], [-1.48, 10.7, 17.36], [-4.39, 11.85, 17.38], [-5.89, 5.83, 18.69], [-2.91, 7.1, 18.77], [-1.45, 3.54, 20.28], [-1.51, 9.39, 20.36], [-2.93, 8.29, 21.68], [-0.02, 7.14, 21.7], [-2.93, 5.98, 21.72], [-4.43, 12.01, 23.03], [-4.37, 3.6, 23.11], [-2.91, 7.17, 24.62], [-0.06, 8.44, 24.7], [-1.47, 9.55, 26.02], [-1.48, 3.57, 26.03], [-4.39, 4.72, 26.05], [-2.96, 5.83, 27.36], [-5.81, 7.12, 27.47], [-1.48, 10.64, 28.93], [-1.51, 2.25, 29.06], [-0.04, 8.26, 30.36], [2.87, 7.06, 30.34], [-5.85, 6.0, 30.36], [-4.48, 4.86, 31.65], [-4.42, 10.83, 31.83], [-1.0, 7.97, 61.84], [0.6, 6.02, 60.13], [-1.91, 5.51, 58.31], [-5.56, 13.56, 56.51], [0.7, 5.91, 54.79], [-1.91, 5.52, 51.67], [-5.57, 13.57, 49.94], [0.66, 5.95, 48.12], [-1.86, 5.47, 46.3], [-0.28, 3.53, 44.58], [0.62, 6.0, 41.45], [-1.87, 5.49, 39.73], [-0.84, 7.86, 37.85], [0.72, 5.93, 36.18], [-1.74, 5.5, 34.45], [-0.42, 3.69, 61.84], [-7.58, 8.88, 60.13], [-1.33, 1.23, 58.31], [-4.98, 9.27, 56.51], [-7.47, 8.76, 54.79], [-1.32, 1.24, 51.67], [-4.99, 9.29, 49.94], [-7.51, 8.81, 48.12], [-1.28, 1.19, 46.3], [-5.53, 13.52, 44.58], [-7.55, 8.85, 41.45], [-1.29, 1.21, 39.73], [-0.31, 3.59, 37.84], [-7.4, 8.64, 36.07], [-1.11, 1.1, 34.3], [-5.09, 9.4, 61.84], [-3.49, 7.45, 60.13], [-5.99, 6.94, 58.31], [-0.89, 7.85, 56.51], [-3.39, 7.33, 54.79], [-5.99, 6.95, 51.67], [-0.9, 7.86, 49.94], [-3.43, 7.38, 48.12], [-5.95, 6.9, 46.3], [-4.36, 4.96, 44.58], [-3.46, 7.43, 41.45], [-5.96, 6.91, 39.73], [-4.95, 9.22, 37.93], [-3.45, 7.35, 36.12], [-5.87, 6.72, 34.3], [-5.67, 13.68, 61.84], [-4.07, 11.73, 60.13], [-6.58, 11.22, 58.31], [-4.39, 4.99, 56.51], [-3.97, 11.62, 54.79], [-6.58, 11.23, 51.67], [-4.4, 5.01, 49.94], [-4.01, 11.66, 48.12], [-6.53, 11.18, 46.3], [-4.94, 9.24, 44.58], [-4.05, 11.71, 41.45], [-6.54, 11.19, 39.73], [-5.54, 13.51, 37.92], [-3.92, 11.57, 36.13], [-6.47, 11.06, 34.47], [-4.51, 5.12, 61.84], [-2.91, 3.17, 60.13], [-2.49, 9.79, 58.31], [-0.31, 3.57, 56.51], [-2.8, 3.05, 54.79], [-2.49, 9.81, 51.67], [-0.32, 3.58, 49.94], [-2.84, 3.1, 48.12], [-2.45, 9.75, 46.3], [-0.86, 7.81, 44.58], [-2.88, 3.15, 41.45], [-2.46, 9.77, 39.73], [-4.31, 4.92, 37.9], [-2.7, 3.09, 36.12], [-2.4, 9.6, 34.35]], "largest_force_eV_per_A": 0.018}, "notes_on_the_results": {"warnings": ["The slab of Bi₂Te₂Se carries a field. The values are less sure for that.", "Spin–orbit coupling may close or invert Bi₂Te₂Se's gap, so its edges may be out by a few tenths of an eV.", "The comparison with measurements had no search of the whole zone, and took every spin–orbit shift from r²SCAN, so it doesn't test how the edges of Bi₂Te₂Se are found here."], "why_null": "Values of valence_offset_eV, conduction_offset_eV, interface_dipole_eV and alignment that aren't known to be sound are left out."}, "run_times": ["structure search with the learned potential PET-MAD and D3 (159 atoms): 117 s on 16 vCPUs (Intel Xeon).", "r²SCAN+rVV10 potentials and edges of a bulk crystal in our DFT code, 2 runs (5 to 14 atoms): 8 s each on 16 vCPUs (AMD EPYC).", "HSE06 band edges of a bulk crystal in our DFT code, 2 runs (5 to 14 atoms): 10 to 17 s each on 16 vCPUs (AMD EPYC).", "r²SCAN+rVV10 relaxation of a slab in our DFT code, 3 runs (75 to 159 atoms): 57 to 1,382 s each on 16 vCPUs (Intel Xeon).", "r²SCAN+rVV10 single point of a slab in our DFT code, 3 runs (75 to 159 atoms): 121 to 659 s each on 16 vCPUs (Intel Xeon).", "HSE06 band edges of Sr₃P₄, at listed points and over the zone, in our DFT code (14 atoms): 28 s on 16 vCPUs (AMD EPYC).", "HSE06 band edges of Bi₂Te₂Se, at listed points and over the zone, in our DFT code (5 atoms): 17 s on 16 vCPUs (Intel Xeon).", "HSE06 band edges of Bi₂Te₂Se over the zone, without and with spin–orbit coupling, each started from r²SCAN, in our DFT code (5 atoms): 172 s on 16 vCPUs (Intel Xeon)."]}